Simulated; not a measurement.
{"formula": "Cd(NH3)2I2", "space_group": "C2/m", "property": "effective masses", "method": {"name": "r²SCAN+rVV10 without spin–orbit coupling or phonons, as the bare bands' conductivity masses, averaged over each edge's carriers at 300 K", "program": "The DFT code and BoltzTraP2 26.3.1", "known_error": "In our tests against HSE06 with spin–orbit coupling, r²SCAN's mean masses were 8% off for the electrons of 12 semiconductors and 13% off for the holes of nine, which were mostly too light."}, "notes": ["A carrier's mass is the harmonic mean over directions.", "The distance to the next band is the least at one k-point, among the states within 0.1 eV of the edge.", "Spin–orbit coupling on its heavy atoms can change the masses markedly.", "The remaining notes are on the crystal's structure and ground state.", "The gap in r²SCAN+rVV10 is typically 20 to 30% too narrow, by our tests.", "With spin–orbit coupling a gap in r²SCAN+rVV10 is usually too narrow, so it needn't be nearer the real one than the gap without."], "structure": {"cell": {"a": 8.995, "b": 8.823, "c": 4.369, "beta": 90.46}, "sites": [["Cd", "2a", 0, 0, 0], ["N", "4i", 0.2521, 0, 0.0043], ["H", "4i", 0.2962, 0, 0.7906], ["H", "8j", 0.2059, 0.4075, 0.8849], ["I", "4h", 0, 0.2426, 0.5]], "relaxed_in": "r²SCAN+rVV10", "starting_structure": "a guess, made by putting other elements into another crystal's structure, and relaxing or resizing it with learned potentials"}, "values": {"electron_mass_mₑ": 0.31, "electron_masses_by_direction_mₑ": {"at 2° from the normal to the ab plane": 0.28, "along b": 0.29, "at 2° from a": 0.41}, "electron_density_of_states_mass_mₑ": 0.32, "effective_density_of_conduction_states_at_300_K_per_cm3": 4.5e+18, "conduction_bottom_at": "Γ", "distance_to_the_next_conduction_band_eV": 1.41, "hole_mass_mₑ": 1.1, "hole_masses_by_direction_mₑ": {"along c": 0.51, "along b": 1.9, "along a": 4.0}, "hole_density_of_states_mass_mₑ": 2.5, "effective_density_of_valence_states_at_300_K_per_cm3": 1e+20, "valence_top_at": "Γ", "distance_to_the_next_valence_band_eV": 0.0}, "ground_state": {"method": "r²SCAN+rVV10", "program": "dft", "energy_above_hull_meV_per_atom": 0, "magnetic_order": "none"}, "run_times": {"this_property": ["r²SCAN+rVV10 single point with band energies, 5 runs (11 atoms, 54 k-points): from 6 s (bands at 264 k-points) to 12 s (bands at 320 k-points) on 16 vCPUs (AMD EPYC), summing to 44 s.", "BoltzTraP2, band interpolation and Boltzmann transport (11 atoms, 4 bands, 615 irreducible k-points): 9 s on 4 vCPUs (AMD EPYC).", "Together these used 12 vCPU-minutes."]}}